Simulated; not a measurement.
{"formula": "PdNb4Se8", "space_group": "P6_3/mmc", "property": "orbital make-up of the electronic states", "method": {"name": "r²SCAN, with Löwdin's projections of the states", "program": "our DFT code", "known_error": "In our tests on 61 crystals, our DFT code and VASP agreed within 0.05 eV on a centre and 1 point on a share nine times in ten, but another choice of orbitals often changes a share by 10 to 60% of itself, and typically moves a centre by 0.1 eV, or by 0.3 for an early metal's d and 0.7 for a metal's p."}, "notes": ["Our DFT code projects the states on free atoms' orbitals, made orthogonal by Löwdin's method, and our own script averages over energy, so counts and shares are approximate.", "A shell's centre is the mean energy of the middle 80% of its filled states, over all its element's atoms, and its marks are the means around their 10% and 90% points. Its count includes its share of the bonds, so a formally empty shell has one too.", "Energies are from the Fermi level, and states are counted down to −12 eV, or −17 for Nb 4d and Se 4p. A shell may have gaps between its marks, so its centre is a mean and needn't be a level. Weight in a distant band can pull a mark far out, and the centre too.", "Densities of states are of both spins, and are converged to about 5%, except beside narrow peaks and in dips. Those at the Fermi level are averaged over about 0.1 eV, so beside a steep edge they take in its tail.", "The rest of the states lies in shells that aren't named, such as most elements' outer s, or in no orbital, as between the atoms. Most metals' empty p shells aren't projected on, so their neighbours' counts and shares take in part of that weight.", "These states are calculated without spin–orbit coupling, which would split Se 4p."], "values": {"filled_shells": {"Pd 4d": {"electrons_per_atom": 9.0, "centre_eV": -3.14, "lower_mark_eV": -5.2, "upper_mark_eV": -1.2}, "Nb 4d": {"electrons_per_atom": 4.2, "centre_eV": -2.76, "lower_mark_eV": null, "upper_mark_eV": -0.4}, "Se 4p": {"electrons_per_atom": 4.3, "centre_eV": -3.5, "lower_mark_eV": -5.5, "upper_mark_eV": -1.4}}, "states_at_the_fermi_level_per_eV_per_atom": 0.66, "mean_states_per_eV_per_atom_in_ranges_from_the_fermi_level": {"−1.5 to 0 eV": 0.51, "−0.3 to 0 eV": 0.54, "0 to 0.3 eV": 0.5, "0 to 1.5 eV": 0.22}, "shares_at_the_fermi_level_percent": {"Nb 4d": 49, "Se 4p": 30, "Pd 4d": 15, "the rest": 6}, "states_at_the_fermi_level_per_eV_per_atom_of_its_element": {"Pd 4d": 1.33, "Nb 4d": 1.05, "Se 4p": 0.32}}, "structure": {"cell": {"a": 7.005, "c": 12.871}, "sites": [["Pd", "2a", 0, 0, 0], ["Nb", "2b", 0, 0, 0.25], ["Nb", "6h", 0.4891, 0.9782, 0.25], ["Se", "4f", "1/3", "2/3", 0.1135], ["Se", "12k", 0.1694, 0.3388, 0.6249]], "relaxed_in": "r²SCAN", "starting_structure": "a guess, made by putting other elements into another crystal's structure, and relaxing or resizing it with learned potentials"}, "ground_state": {"method": "r²SCAN", "program": "our DFT code", "energy_above_hull_meV_per_atom": 0, "magnetic_order": "none"}, "notes_on_the_results": {"notes": ["Part of Nb 4d lies far down, among the s bands, which pull its lower mark down to −8.1 eV, so that isn't given as a value.", "Within 1.5 eV of the Fermi level the density of states, per eV and atom and averaged over about 0.1 eV, is highest (0.72) at −0.45 eV. It stays above half of that from −1.28 to +0.23 eV. Unaveraged, it is under 0.002, as in a gap or a very light band, from about +0.88 to +1.38 eV."]}, "run_times": {"this_property": ["Our DFT code, r²SCAN single point with density of states (26 atoms, 108 k-points, 605-point k-mesh for the density of states): 79 s on 16 vCPUs (Intel Xeon)."]}}